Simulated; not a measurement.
{"formula": "La2PdAg", "space_group": "P2_1/m", "property": "Bader charges", "method": {"name": "r²SCAN, with Bader's analysis of the density", "program": "our DFT code", "known_error": "In our tests on over 100 crystals, our DFT code's and VASP's mean charges of an element differed by 0.01 e in the median, and by about 0.3 e at most, in perchlorates, where our DFT code's match a calculation with all the electrons."}, "notes": ["A Bader charge is not an oxidation state: in a salt it's usually smaller, and in an alloy it also counts how the atoms share the space.", "Our own script averages the atoms' charges, and gives any maximum of the density on a bond between two like atoms of a non-metal or metalloid to those atoms.", "Electrons between the atoms, as in an electride, count as an atom's unless the density has a maximum there."], "caution": "The crystal's structure or ground state is in some doubt; see the notes after the results.", "structure": {"cell": {"a": 5.952, "b": 4.788, "c": 8.131, "beta": 109.5}, "sites": [["La", "2e", 0.2242, 0.25, 0.1668], ["La", "2e", 0.2348, 0.25, 0.7008], ["Pd", "2e", 0.6772, 0.25, 0.0428], ["Ag", "2e", 0.6553, 0.25, 0.539]], "relaxed_in": "r²SCAN", "starting_structure": "a guess, made by putting other elements into another crystal's structure, and relaxing or resizing it with learned potentials"}, "values": {"mean_charges_e": {"La": 1.35, "Pd": -1.51, "Ag": -1.18}, "mean_basin_volumes_Å3": {"La": 25.0, "Pd": 29.1, "Ag": 30.2}}, "ground_state": {"method": "r²SCAN", "program": "our DFT code", "energy_above_hull_meV_per_atom": 7, "magnetic_order": "none"}, "notes_on_the_results": {"notes": ["The remaining notes are on the crystal's structure and ground state.", "Learned potentials relaxed some other structures of this formula and put them higher, and DFT didn't calculate them, so one may still be lower."]}, "run_times": {"this_property": ["Our DFT code, r²SCAN single point with Bader charges (8 atoms, 420 k-points): 19 s on 16 vCPUs (AMD EPYC)."]}}